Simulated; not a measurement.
{"reaction": "Si(CH3)3(OCH3) + Si(OH)(NH2)3 → Si(CH3)3(OSi(NH2)3) + CH3OH", "site": "Si(OH)(NH2)3 stands for a silanol on nitride. The surface is silicon nitride.", "what": "Exchange. It breaks Si–O and H–O, and makes Si–O and H–O.", "about": "In area-selective deposition, unwanted growth often starts at a few sites or flaws of the surface that should stay bare. This is one first reaction at such a site, of a precursor, a fragment of one, an inhibitor, a co-reactant or a by-product. The second reactant is a small molecule that stands for one site of a surface, and its other groups only cap the bonds that would go on into the solid. It's free in the gas, so it lacks the solid's stiffness, crowding and neighbouring sites, and a cap that bends round and binds can set a value or a trend. Each molecule is taken as a monomer, though some dimerise, as many of Al's do. The entropies and rates are those of two free molecules, so they don't give a chance of sticking to a surface. The reaction was listed by rule, so the same pair may react faster in another way, and its molecules may never have been made. A complex may be held by a cap, and needn't be the lowest. Formulas show which atoms were joined at the start, and no multiple bonds.", "method": {"program": "PySCF 2.15.1, in Gaussian basis sets with density fitting. Elements beyond Kr have scalar-relativistic core potentials, and lighter ones no relativity.", "search": "The learned potential OrbMol-v2 searched each molecule's shapes, conformers and spins. It sought the path from random guesses with the bonds half made, and by drawing the free molecules together, and followed each saddle down on both sides. Isomers of one complex are taken to interconvert freely.", "structures": "The lowest few forms of each molecule and the lowest path's saddles were relaxed in ωB97X-D3(BJ), in def2-TZVP with def2-SVP on C and H. So were that path's intermediates, and the reactants' complex and the deepest one where the potential binds them by over 34 kJ/mol, in one whole spin. That functional also gave the harmonic vibrations (by finite differences), the dipoles, the Mayer bond orders and the Hirshfeld charges, whose free atoms are spherical, spin-restricted Hartree–Fock ones.", "energies": "Single points on those structures in def2-TZVPD, with no counterpoise correction. ωB97M-V is the main method, and each molecule has the spin that is lowest in it. Open shells are unrestricted, and so is a singlet saddle, pair's complex or molecule with a partly filled d shell, where ωB97X-D3(BJ) finds that lower. Those states were tested for stability only in that functional, from which the others start. The d⁰ molecules of Cr, Ru and Os were tested too, unless a doubt says otherwise, but are taken as open shells only where all four functionals prefer that by 8 kJ/mol or more, since exact exchange favours it. Other singlet molecules are restricted and untested. r²SCAN has no exact exchange, and usually puts barriers too low. Spin–orbit coupling is left out, but for the levels of free O, OH and halogen atoms, which are from separate first-order PBE0 runs in our DFT code.", "CCSD(T)": "On restricted Hartree–Fock orbitals with a frozen core, in def2-TZVPP, plus MP2's change on going to def2-QZVPP. It isn't extrapolated to a complete basis. Transition metals' outer s and p shells, and the d shells of Ga to Br and In to I, are correlated in these valence bases with no counterpoise correction, which overbinds their saddles and complexes (by up to 26 kJ/mol, or 39%, in a few tests in MP2).", "thermal_terms": "Ideal gases at 1 bar, of rigid rotors with unscaled harmonic vibrations, each in one conformer. The entropy of modes under about 100 cm⁻¹ is damped by Grimme's formula. All the methods share these terms.", "rates": "Transition-state theory from the free reactants over each saddle, with Eckart's tunnelling. That is in series with their meeting, as hard spheres 5 Å across, and with the products' parting, by detailed balance with such a meeting (or for a single product, with its falling apart at kT/h). They're forward rates, in the limit of high pressure, with any complex in a steady state. An error of 10 kJ/mol changes one eightfold at 300 °C. The shared entropies' error can be tenfold too, and isn't in the spread."}, "known_errors": ["Against measurements on small molecules, ωB97M-V missed three of our five marks. Its reaction enthalpies are off by 7 kJ/mol on average (8%) in 27 cases with no transition metal, which passed, and by 20 (24%) in 14 with one, which missed. Its 16 rates of abstraction are off threefold on average, which passed. Its 12 other rates are off twentyfold, and their changes between like cases by 106%, which missed. The worst are its only two of transition metals: Ti(NMe2)4 with NH3 is ten million times too slow, for no known reason, and Fe(CO)4 with H2, which changes spin, 20,000 times too fast. Its 20 activation energies are off by 7 kJ/mol (42%), which missed. In that order CCSD(T), which lacks that Ti case, is off by 6%, 16%, elevenfold, eightfold and 21%. Four more cases have no calculated rate. Nearly all the rates are of silanes and germanes, and none is of Mo, W, Ru, Rh or Ir, nor of an exchange between centres, a silylation, an addition to an oxo or a transfer of O.", "In 47 random cases with a rate, most of them small, a separate search from other random starts gave one over ten times higher in 1 (2%), by 300,000 times, and over ten times lower in 2.", "DFT refines only the potential's lowest saddle for a stage, unless that fails. ", "No site's model was checked against a measurement on a surface. So a small difference between two sites may be chance."], "molecules": {"Si(CH3)3(OCH3)": {"spin": "singlet", "reacting_bonds": ["Si–O 1.66 Å, order 1.12"], "charges_e": ["Si +0.43"], "dipole_D": 1.14, "symmetry_number": 1}, "Si(OH)(NH2)3": {"spin": "singlet", "reacting_bonds": ["H–O 0.96 Å, order 0.94"], "dipole_D": 1.44, "symmetry_number": 1}, "Si(CH3)3(OSi(NH2)3)": {"spin": "singlet", "reacting_bonds": ["Si–O 1.65 Å, order 1.10"], "charges_e": ["Si +0.45"], "dipole_D": 0.87, "symmetry_number": 1}, "CH3OH": {"spin": "singlet", "reacting_bonds": ["H–O 0.96 Å, order 0.98"], "dipole_D": 1.78, "symmetry_number": 1}}, "reaction_enthalpy_at_298_K_kJ_mol": {"ωB97M-V": -19.2, "PW6B95-D3(BJ)": -21.5, "PBE0-D3(BJ)": -20.4, "r²SCAN-D4": -18.7, "CCSD(T)": -19.3, "range": "2.8 kJ/mol, 14% of their mean size", "signs": "agree"}, "of_which_zero_point_kJ_mol": 0.9, "reaction_entropy_at_298_K_J_mol_K": -18.9, "ωB97M-V_reaction_free_energy_at_1_bar_kJ_mol": {"100 °C": -11.7, "200 °C": -9.2, "300 °C": -6.5, "400 °C": -3.8}, "paths": [{"whole_spin": "singlet", "tries": 224, "path": "The lowest found. A lower one may exist.", "stages": [{"saddle_between": "the reactants' complex and the products' complex, by descents on the potential, whose saddle is like this one", "imaginary_mode_cm-1": "390i", "enthalpy_over_the_free_reactants_at_298_K_kJ_mol": {"ωB97M-V": 104.0, "PW6B95-D3(BJ)": 105.2, "PBE0-D3(BJ)": 101.5, "r²SCAN-D4": 99.7, "range": "5.5 kJ/mol, 5% of their mean size", "signs": "agree"}, "of_which_zero_point_kJ_mol": 1.7, "entropy_at_298_K_J_mol_K": -205.5, "parting": ["Si–O 1.90 Å, order 0.66", "H–O 1.36 Å, order 0.27"], "forming": ["Si–O 1.97 Å, order 0.60", "H–O 1.07 Å, order 0.67"], "charge_on_the_first_reactants_atoms_e": 0.08, "structure_Å": "C 0.00 0.00 0.00; H -0.19 0.79 0.74; H -0.78 0.03 -0.78; H 0.98 0.16 -0.46; O -0.01 -1.29 0.61; Si 0.90 -1.69 2.23; C 0.80 -0.53 3.70; H 0.31 -1.03 4.55; H 1.79 -0.17 4.00; H 0.19 0.35 3.44; C 1.29 -3.50 2.47; H 0.91 -4.07 1.61; H 0.79 -3.90 3.36; H 2.37 -3.69 2.55; C 2.54 -1.08 1.44; H 2.57 0.01 1.27; H 3.36 -1.31 2.14; H 2.77 -1.58 0.49; N -1.65 -2.98 4.85; H -2.23 -3.07 5.67; H -1.11 -3.82 4.69; Si -2.22 -2.07 3.50; N -2.73 -0.59 4.20; H -3.31 0.05 3.68; H -2.17 -0.13 4.89; N -3.61 -2.58 2.60; H -3.49 -3.31 1.91; H -4.50 -2.66 3.07; O -1.02 -2.10 2.41; H -0.89 -1.57 1.16"}], "lowest_complexes_found": [{"what": "the products' complex", "enthalpy_over_the_free_reactants_at_298_K_kJ_mol": {"ωB97M-V": -52.1, "PW6B95-D3(BJ)": -53.1, "PBE0-D3(BJ)": -56.3, "r²SCAN-D4": -54.4, "range": "4.2 kJ/mol, 8% of their mean size", "signs": "agree"}, "entropy_at_298_K_J_mol_K": -173.4, "parting": ["Si–O 3.95 Å, order 0.00", "H–O 3.36 Å, order 0.00"], "forming": ["Si–O 1.65 Å, order 1.08", "H–O 0.98 Å, order 0.90"], "charge_on_the_first_reactants_atoms_e": -0.01}, {"what": "the reactants' complex", "enthalpy_over_the_free_reactants_at_298_K_kJ_mol": {"ωB97M-V": -29.2, "PW6B95-D3(BJ)": -28.1, "PBE0-D3(BJ)": -31.0, "r²SCAN-D4": -30.1, "range": "2.9 kJ/mol, 10% of their mean size", "signs": "agree"}, "entropy_at_298_K_J_mol_K": -171.5, "parting": ["Si–O 1.67 Å, order 1.01", "H–O 0.97 Å, order 0.92"], "forming": ["Si–O 3.97 Å, order 0.00", "H–O 1.85 Å, order 0.05"], "charge_on_the_first_reactants_atoms_e": 0.07}]}], "rates": {"°C": [100, 200, 300, 400], "log10_rate_constant_cm3_per_molecule_and_s": {"ωB97M-V": [-31.8, -28.6, -26.6, -25.1], "PW6B95-D3(BJ)": [-31.9, -28.8, -26.7, -25.2], "PBE0-D3(BJ)": [-31.4, -28.4, -26.3, -24.9], "r²SCAN-D4": [-31.2, -28.2, -26.2, -24.8], "range": [0.7, 0.6, 0.5, 0.4]}, "ωB97M-V_log10_chance_per_collision": [-22.3, -19.2, -17.2, -15.7], "ωB97M-V_limited_at_300_°C_by": "a saddle", "ωB97M-V_tunnelling_factor_at_the_highest_saddle": [1.1, 1.1, 1.0, 1.0]}, "run_times": ["search over shapes, conformers and spins, with the learned potential OrbMol-v2, 4 runs (6 to 24 atoms): 12 to 97 s each on 4 vCPUs (AMD EPYC, Intel Xeon).", "ωB97X-D3(BJ) relaxations and vibrations, and single points in four functionals, in PySCF, 2 runs (12 to 18 atoms): 212 to 464 s each on 8 vCPUs (AMD EPYC).", "ωB97X-D3(BJ) relaxations and vibrations, and single points in four functionals, in PySCF (24 atoms): 1,350 s on 16 vCPUs (AMD EPYC).", "ωB97X-D3(BJ) relaxations and vibrations, and single points in four functionals, in PySCF (6 atoms): 31 s on 4 vCPUs (AMD EPYC).", "search for a reaction's path, with the learned potential OrbMol-v2, 2 runs (30 atoms): 1,296 to 1,967 s each on 16 vCPUs (AMD EPYC).", "ωB97X-D3(BJ) saddle search and vibrations, and single points in four functionals, in PySCF (30 atoms): 3,402 s on 16 vCPUs (AMD EPYC).", "ωB97X-D3(BJ) relaxation of a complex, its vibrations, and single points in four functionals, in PySCF, 2 runs (30 atoms): 3,375 to 3,683 s each on 16 vCPUs (AMD EPYC, Intel Xeon).", "CCSD(T) in a triple-zeta basis, and MP2 in that and a quadruple-zeta one, in PySCF (18 atoms): 2,697 s on 16 vCPUs (AMD EPYC).", "CCSD(T) in a triple-zeta basis, and MP2 in that and a quadruple-zeta one, in PySCF (12 atoms): 577 s on 8 vCPUs (AMD EPYC).", "CCSD(T) in a triple-zeta basis, and MP2 in that and a quadruple-zeta one, in PySCF (24 atoms): 7,402 s on 32 vCPUs (AMD EPYC).", "CCSD(T) in a triple-zeta basis, and MP2 in that and a quadruple-zeta one, in PySCF (6 atoms): 21 s on 4 vCPUs (AMD EPYC)."]}